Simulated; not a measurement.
{"material": "I4/mcm Mo₂B(001) on Pnma CuSbS₂(001)", "family": "metals on semiconductors and insulators", "design": {"substrate": "CuSbS2", "film": "Mo2B", "fit": 1}, "method": "One abrupt interface between two stoichiometric slabs in vacuum, at 0 K, with the film strained to the substrate. Indices are on the axes of each space group's standard setting. Each crystal was relaxed beforehand in r²SCAN+rVV10 in VASP. The learned potential PET-MAD ranked its faces and endings, and with D3 chose the arrangement, and but for magnetic metals and some other magnets set the film's thinning and inner displacements and each slab's far face, which DFT holds as they are. r²SCAN+rVV10 in our DFT code (PAW, 480 eV, dipole correction) relaxed up to 6 Å on each side of the interface, and the same atoms of each slab alone, for up to three pairs of endings. The values are those of the pair with the highest work of separation less the cost of its two cuts, which is the potential's less what the bare slabs gain in DFT. Band edges are those of the unstrained bulk crystals in HSE06, plus any spin–orbit shift from r²SCAN in VASP, lined up by the atoms' potentials in each slab's middle, and followed to the interface along any field there.", "check_against_measurements": {"summary": "The barriers were compared with published measurements on 249 pairs, whatever face was measured and with a pair's two barriers related by its measured gap, and were 0.45 eV off for electrons and 0.53 for holes (root mean square), with the largest misses on wide gaps. Their differences between two substrates under one metal beat predicting none, though for electrons only narrowly without the gaps of over 5 eV, but those between two metals on one substrate didn't: they were 0.44 eV off against 0.38, though 70% of those measured at 0.2 eV or more had the right sign. The works were compared with those of 62 pairs, mostly from liquid drops on ceramics or glass and then raised by 28% (the median by which the solid metals' calculated surface energies exceed their liquids' measured surface tensions), and were 0.76 J/m² too high on average, most of all on nitrides, SiC and diamond, and their differences were worse than predicting none (1.04 against 0.54 J/m²). The dipole is unchecked. Where two metals' barriers were calculated to differ by 0.65 eV or more, the measured difference was typically a third of that, so a ranking of metals is the calculation's, and may not hold in real contacts. The 25 electron barriers that were calculated at 0.6 eV or less, with 1.5 eV or more for holes, were 0.5 eV too low on average. About a fifth of the library was added after this comparison: most of its magnets, ordered alloys and semimetals, every crystal of over 24 atoms, and those with Pr, Nd or a noble gas. Eleven electron barriers with those metals, seven of them Cr's, were then 0.77 eV off, or 0.43 without Cr on BN, which was 2.2 eV too low. Three more were stopped unfinished.", "properties": {"electron barrier": {"bar": "missed, with an error in a change of substrate of 0.63 eV, against a bar of 0.40 and 1.31 for predicting no change", "least_change_taken_as_resolved": "0.65 eV"}, "hole barrier": {"bar": "missed, with an error in a change of substrate of 0.80 eV, against a bar of 0.40 and 1.71 for predicting no change", "least_change_taken_as_resolved": "0.8 eV"}}, "failed": {"a barrier's change between two metals on one substrate": "an error of 0.44 eV, against a bar of 0.40 and 0.38 for predicting no change", "work of separation": "an error in a change of 1.04 J/m², against a bar of 0.45 and 0.54 for predicting no change"}}, "known_limit": "Against measurements of liquid metals on crystals with a gap, this method's works of separation did worse than predicting no change. They are those of ideal, clean faces, and can be many times the measured ones, above all on diamond, SiC and nitrides.", "warnings": ["Nothing tests how far the two crystals would react in time, or whether this interface could be grown. Other faces, endings or oxygen contents can give very different values."], "caution": "Some of these results are doubtful; see the notes after them.", "substrate": {"formula": "CuSbS2", "space_group": "Pnma", "lattice_lengths_A": [6.042, 3.769, 14.415], "face": "(001)", "cells_in_the_ending": 1, "outer_planes_before_relaxing": "CuS, S at 1.2 Å, Sb at 1.7 Å", "on_the_relaxed_bare_face": "each element's outermost atom lies at a depth of 0.0 Å for S, 0.6 Å for Cu and 1.6 Å for Sb", "hse06_gap_eV": 1.64, "r2scan_rvv10_gap_without_spin_orbit_coupling_eV": 1.0, "spin_orbit_coupling_included": true, "bare_ionisation_energy_eV": 5.86, "bare_electron_affinity_eV": 4.22}, "film": {"formula": "Mo2B", "space_group": "I4/mcm", "lattice_lengths_A": [5.533, 5.533, 4.753], "face": "(001)", "cells_in_the_ending": 1, "outer_planes_before_relaxing": "Mo₄, B₂ at 1.2 Å, Mo₄ at 2.4 Å", "on_the_relaxed_bare_face": "each element's outermost atom lies at a depth of 0.0 Å for Mo and 0.9 Å for B", "note": "The lattice lengths are the unstrained crystal's, and the bare levels the strained film's.", "bare_work_function_eV": 4.97}, "fit": "3 cells of Mo₂B(001) on 4 of CuSbS₂(001), with [1-10] along [010], in 91.1 Å² and 218 atoms; the film is strained by +2.9% and −3.7% in the plane and +0.5% along its normal", "values": {"electron_barrier_eV": 0.75, "hole_barrier_eV": 0.89, "work_of_separation_J_per_m2": 3.06, "shortest_distance_across_A": 2.38, "interface_dipole_eV": -0.01}, "standard_errors": {}, "definitions": {"electron_barrier_eV": "The substrate's conduction edge less the Fermi level.", "hole_barrier_eV": "The Fermi level less the substrate's valence edge.", "work_of_separation_J_per_m2": "The energy to part the interface into two relaxed slabs, with the film still strained.", "shortest_distance_across_A": "The shortest distance between an atom of the substrate and one of the film.", "interface_dipole_eV": "How far joining raises the film's levels against the substrate's, from where a common vacuum level puts them."}, "search": ["the learned potential PET-MAD, with D3's dispersion, relaxed 48 placings of 6 pairs of endings, and has a work of separation of 3.14 J/m² for this one", "CuSbS₂ ends, before relaxing and in one cell of its face, in CuS, S at 1.2 Å, Sb at 1.7 Å", "Mo₂B ends, before relaxing and in one cell of its face, in Mo₄, B₂ at 1.2 Å, Mo₄ at 2.4 Å"], "other_endings": ["in the same DFT with CuSbS₂ ending in Sb, S at 0.5 Å, CuS at 1.6 Å, which ranks 0.24 J/m² behind: electron barrier 0.60 eV, hole barrier 1.04 eV, dipole +0.90 eV and work of separation 2.81 J/m², with a bare ionisation energy of 5.11 eV for CuSbS₂ and Mo–S nearest across (its joined cell's furthest atom, of S, moved 1.65 Å; less sure, for a rearranged joined cell and the start of a reaction or of mixing)", "in the same DFT with Mo₂B ending in B, Mo₄ at 1.2 Å, B₂ at 2.4 Å (the cut goes through a plane of B₂, and leaves it partly filled, with B), which ranks 0.69 J/m² behind: electron barrier 0.82 eV, hole barrier 0.82 eV, dipole +0.02 eV and work of separation 2.35 J/m², with a bare work function of 5.06 eV for Mo₂B and B–S nearest across (its joined cell's furthest atom, of S, moved 1.76 Å; less sure, for a rearranged joined cell and the start of a reaction or of mixing)"], "bonding": "shortest distance across 2.38 Å (Mo–S, the film's atom first); contacts within 1.17 times their covalent radii and 0.7 Å of both atoms' shortest: Mo–S 23.1 per nm² at 2.38–3.01 Å, Mo–Cu 15.4 per nm² at 2.58–3.07 Å", "structure": {"cell_A": [[-7.538, 0.0, 0.0], [-3.769, -12.085, 0.0], [0.0, 0.0, 53.76]], "symbols": "S Cu S Sb Sb S Cu S S Cu S Sb Sb S Cu S S Cu S Sb Sb S Cu S S Cu S Sb Sb S Cu S S Cu S Sb Sb S Cu S S Cu S Sb Sb S Cu S S Cu S Sb Sb S Cu S S Cu S Sb Sb S Cu S S Cu S Sb Sb S Cu S S Cu S Sb Sb S Cu S S Cu S Sb Sb S Cu S S Cu S Sb Sb S Cu S S Cu S Sb Sb S Cu S S Cu S Sb Sb S Cu S S Cu S Sb Sb S Cu S S Cu S Sb Sb S Cu S B B Mo Mo Mo Mo B B Mo Mo Mo Mo B B Mo Mo Mo Mo B B Mo Mo Mo Mo B B Mo Mo Mo Mo B B Mo Mo Mo Mo B B Mo Mo Mo Mo B B Mo Mo Mo Mo B B Mo Mo Mo Mo B B Mo Mo Mo Mo B B Mo Mo Mo Mo B B Mo Mo Mo Mo B B Mo Mo Mo Mo B B Mo Mo Mo Mo B B Mo Mo Mo Mo", "substrate_atoms": 128, "positions_from_the_learned_potential_A": [[-6.6, -3.7, 7.09], [-6.59, -1.6, 7.76], [-4.71, -0.57, 8.18], [-4.71, -4.23, 8.74], [-6.6, -1.6, 10.72], [-6.6, -5.26, 11.18], [-4.71, -4.54, 12.24], [-4.71, -2.26, 12.33], [-4.71, -5.28, 14.4], [-4.71, -1.52, 14.48], [-6.6, -2.27, 15.57], [-6.6, -4.67, 16.05], [-4.71, -1.37, 17.88], [-4.71, -3.77, 18.37], [-6.6, -4.53, 19.45], [-6.6, -0.76, 19.54], [-6.6, -3.78, 21.6], [-6.6, -1.51, 21.69], [-4.71, -0.75, 22.77], [-4.71, -4.39, 23.26], [-6.6, -1.65, 25.09], [-6.6, -5.29, 25.58], [-4.71, -4.54, 26.66], [-4.71, -2.26, 26.75], [-4.71, -5.28, 28.81], [-4.71, -1.52, 28.9], [-6.6, -2.17, 30.02], [-6.55, -4.51, 30.41], [-3.51, -1.46, 32.3], [-3.11, -3.58, 33.77], [-4.97, -3.92, 34.84], [-8.7, -12.02, 34.96], [-2.83, -3.7, 7.09], [-2.82, -1.6, 7.76], [-0.94, -0.57, 8.18], [-8.48, -4.23, 8.74], [-2.83, -1.6, 10.72], [-2.83, -5.26, 11.18], [-8.48, -4.54, 12.24], [-0.94, -2.26, 12.33], [-8.48, -5.28, 14.4], [-0.94, -1.52, 14.48], [-2.83, -2.27, 15.57], [-2.83, -4.67, 16.05], [-0.94, -1.37, 17.88], [-8.48, -3.77, 18.37], [-2.83, -4.53, 19.45], [-2.83, -0.76, 19.54], [-2.83, -3.78, 21.6], [-2.83, -1.51, 21.69], [-0.94, -0.75, 22.77], [-8.48, -4.39, 23.26], [-2.83, -1.65, 25.09], [-2.83, -5.29, 25.58], [-8.48, -4.54, 26.66], [-0.94, -2.26, 26.75], [-8.48, -5.28, 28.81], [-0.94, -1.52, 28.9], [-2.84, -2.35, 29.95], [-2.82, -4.82, 30.45], [-0.85, -0.53, 32.55], [-6.88, -2.77, 34.6], [-8.76, -3.94, 34.75], [-5.01, -12.05, 35.02], [-6.6, -9.74, 7.09], [-6.59, -7.64, 7.76], [-4.71, -6.61, 8.18], [-4.71, -10.28, 8.74], [-6.6, -7.64, 10.72], [-6.6, -11.3, 11.18], [-4.71, -10.58, 12.24], [-4.71, -8.31, 12.33], [-4.71, -11.33, 14.4], [-4.71, -7.56, 14.48], [-6.6, -8.31, 15.57], [-6.6, -10.71, 16.05], [-4.71, -7.41, 17.88], [-4.71, -9.82, 18.37], [-6.6, -10.57, 19.45], [-6.6, -6.8, 19.54], [-6.6, -9.82, 21.6], [-6.6, -7.55, 21.69], [-4.71, -6.79, 22.77], [-4.71, -10.43, 23.26], [-6.6, -7.69, 25.09], [-6.6, -11.33, 25.58], [-4.71, -10.58, 26.66], [-4.71, -8.31, 26.75], [-4.71, -11.33, 28.81], [-4.71, -7.56, 28.9], [-6.6, -8.35, 29.78], [-6.46, -10.86, 30.6], [-4.74, -7.19, 32.67], [-4.21, -9.11, 34.39], [-6.87, -9.08, 34.4], [-5.81, -6.08, 34.73], [-10.37, -9.74, 7.09], [-2.82, -7.64, 7.76], [-8.48, -6.61, 8.18], [-8.48, -10.28, 8.74], [-2.83, -7.64, 10.72], [-10.36, -11.3, 11.18], [-8.48, -10.58, 12.24], [-8.48, -8.31, 12.33], [-8.48, -11.33, 14.4], [-8.48, -7.56, 14.48], [-2.83, -8.31, 15.57], [-10.36, -10.71, 16.05], [-8.48, -7.41, 17.88], [-8.48, -9.82, 18.37], [-10.36, -10.57, 19.45], [-2.83, -6.8, 19.54], [-10.36, -9.82, 21.6], [-2.83, -7.55, 21.69], [-8.48, -6.79, 22.77], [-8.48, -10.43, 23.26], [-2.83, -7.69, 25.09], [-10.36, -11.33, 25.58], [-8.48, -10.58, 26.66], [-8.48, -8.31, 26.75], [-8.48, -11.33, 28.81], [-8.48, -7.56, 28.9], [-2.85, -8.24, 30.0], [-10.33, -10.65, 30.37], [-7.53, -7.43, 31.95], [-8.08, -9.78, 32.63], [-9.66, -9.97, 34.25], [-8.87, -7.39, 34.87], [-8.74, -3.89, 46.67], [-4.97, -3.89, 46.67], [-6.85, -4.55, 45.96], [-3.09, -3.23, 45.96], [-9.33, -5.9, 45.99], [-0.61, -1.87, 45.99], [-4.97, -3.89, 44.81], [-8.74, -3.89, 44.81], [-3.08, -4.53, 43.62], [-6.86, -3.25, 43.62], [-1.79, -1.88, 43.64], [-8.15, -5.9, 43.64], [-8.74, -3.89, 42.42], [-4.97, -3.89, 42.42], [-6.86, -4.56, 41.24], [-3.08, -3.22, 41.25], [-9.35, -5.91, 41.22], [-0.59, -1.88, 41.24], [-4.98, -3.9, 40.11], [-8.74, -3.89, 40.02], [-3.11, -4.53, 38.87], [-6.83, -3.26, 38.85], [-1.81, -1.88, 38.87], [-8.15, -5.89, 38.85], [-1.21, -3.86, 37.72], [-4.98, -3.86, 37.56], [-6.93, -4.47, 36.5], [-3.04, -3.26, 36.49], [-9.35, -5.86, 36.56], [-0.69, -1.81, 36.52], [-4.97, -7.92, 46.67], [-8.74, -7.92, 46.67], [-3.09, -8.58, 45.96], [-6.86, -7.26, 45.96], [-5.56, -9.93, 45.99], [-4.38, -5.9, 45.99], [-8.74, -7.92, 44.81], [-4.97, -7.92, 44.81], [-6.85, -8.56, 43.62], [-3.09, -7.28, 43.62], [-5.56, -5.9, 43.64], [-4.39, -9.93, 43.64], [-4.97, -7.92, 42.42], [-8.74, -7.92, 42.42], [-3.06, -8.58, 41.23], [-6.88, -7.26, 41.24], [-5.57, -9.94, 41.24], [-4.36, -5.9, 41.24], [-8.73, -7.92, 39.92], [-4.97, -7.91, 40.13], [-6.79, -8.57, 38.84], [-3.14, -7.27, 38.84], [-5.58, -5.92, 38.85], [-4.37, -9.9, 38.81], [-4.96, -7.96, 37.48], [-8.73, -7.94, 37.82], [-2.98, -8.48, 36.42], [-6.95, -7.35, 36.49], [-5.44, -9.98, 36.38], [-4.39, -5.89, 36.61], [-8.74, -11.95, 46.67], [-4.97, -11.95, 46.67], [-3.09, -0.52, 45.96], [-10.62, -11.29, 45.96], [-5.56, -1.87, 45.99], [-8.15, -9.93, 45.99], [-4.97, -11.95, 44.81], [-8.74, -11.95, 44.81], [-6.85, -0.5, 43.62], [-6.86, -11.31, 43.62], [-9.33, -9.93, 43.64], [-4.39, -1.88, 43.64], [-8.74, -11.94, 42.42], [-4.97, -11.94, 42.42], [-3.1, -0.52, 41.24], [-10.61, -11.28, 41.23], [-5.58, -1.86, 41.24], [-8.13, -9.93, 41.22], [-4.96, -11.94, 40.06], [-8.74, -11.96, 39.95], [-6.88, -0.54, 38.86], [-6.83, -11.28, 38.88], [-9.35, -9.93, 38.85], [-4.37, -1.93, 38.85], [-8.74, -11.96, 37.85], [-4.97, -11.92, 37.74], [-3.11, -0.44, 36.57], [-10.6, -11.36, 36.53], [-5.52, -1.76, 36.5], [-8.17, -9.99, 36.57]], "relaxed_positions_A": [[-6.6, -3.7, 7.09], [-6.59, -1.6, 7.76], [-4.71, -0.57, 8.18], [-4.71, -4.23, 8.74], [-6.6, -1.6, 10.72], [-6.6, -5.26, 11.18], [-4.71, -4.54, 12.24], [-4.71, -2.26, 12.33], [-4.71, -5.28, 14.4], [-4.71, -1.52, 14.48], [-6.6, -2.27, 15.57], [-6.6, -4.67, 16.05], [-4.71, -1.37, 17.88], [-4.71, -3.77, 18.37], [-6.6, -4.53, 19.45], [-6.6, -0.76, 19.54], [-6.6, -3.78, 21.6], [-6.6, -1.51, 21.69], [-4.71, -0.75, 22.77], [-4.71, -4.39, 23.26], [-6.6, -1.65, 25.09], [-6.6, -5.29, 25.58], [-4.71, -4.54, 26.66], [-4.71, -2.26, 26.75], [-4.71, -5.28, 28.81], [-4.71, -1.52, 28.9], [-6.6, -2.2, 30.01], [-6.58, -4.53, 30.44], [-3.48, -1.33, 32.13], [-2.95, -3.6, 34.26], [-4.83, -4.3, 35.08], [-8.55, -12.32, 35.17], [-2.83, -3.7, 7.09], [-2.82, -1.6, 7.76], [-0.94, -0.57, 8.18], [-8.48, -4.23, 8.74], [-2.83, -1.6, 10.72], [-2.83, -5.26, 11.18], [-8.48, -4.54, 12.24], [-0.94, -2.26, 12.33], [-8.48, -5.28, 14.4], [-0.94, -1.52, 14.48], [-2.83, -2.27, 15.57], [-2.83, -4.67, 16.05], [-0.94, -1.37, 17.88], [-8.48, -3.77, 18.37], [-2.83, -4.53, 19.45], [-2.83, -0.76, 19.54], [-2.83, -3.78, 21.6], [-2.83, -1.51, 21.69], [-0.94, -0.75, 22.77], [-8.48, -4.39, 23.26], [-2.83, -1.65, 25.09], [-2.83, -5.29, 25.58], [-8.48, -4.54, 26.66], [-0.94, -2.26, 26.75], [-8.48, -5.28, 28.81], [-0.94, -1.52, 28.9], [-2.83, -2.31, 29.87], [-2.82, -4.75, 30.42], [-0.74, -0.76, 32.75], [-6.78, -3.16, 34.86], [-8.63, -4.52, 34.92], [-4.87, -12.43, 35.26], [-6.6, -9.74, 7.09], [-6.59, -7.64, 7.76], [-4.71, -6.61, 8.18], [-4.71, -10.28, 8.74], [-6.6, -7.64, 10.72], [-6.6, -11.3, 11.18], [-4.71, -10.58, 12.24], [-4.71, -8.31, 12.33], [-4.71, -11.33, 14.4], [-4.71, -7.56, 14.48], [-6.6, -8.31, 15.57], [-6.6, -10.71, 16.05], [-4.71, -7.41, 17.88], [-4.71, -9.82, 18.37], [-6.6, -10.57, 19.45], [-6.6, -6.8, 19.54], [-6.6, -9.82, 21.6], [-6.6, -7.55, 21.69], [-4.71, -6.79, 22.77], [-4.71, -10.43, 23.26], [-6.6, -7.69, 25.09], [-6.6, -11.33, 25.58], [-4.71, -10.58, 26.66], [-4.71, -8.31, 26.75], [-4.71, -11.33, 28.81], [-4.71, -7.56, 28.9], [-6.63, -8.32, 29.86], [-6.23, -10.95, 30.99], [-4.52, -7.34, 32.83], [-4.09, -9.43, 34.66], [-6.55, -9.36, 34.59], [-5.69, -6.43, 34.98], [-10.37, -9.74, 7.09], [-2.82, -7.64, 7.76], [-8.48, -6.61, 8.18], [-8.48, -10.28, 8.74], [-2.83, -7.64, 10.72], [-10.36, -11.3, 11.18], [-8.48, -10.58, 12.24], [-8.48, -8.31, 12.33], [-8.48, -11.33, 14.4], [-8.48, -7.56, 14.48], [-2.83, -8.31, 15.57], [-10.36, -10.71, 16.05], [-8.48, -7.41, 17.88], [-8.48, -9.82, 18.37], [-10.36, -10.57, 19.45], [-2.83, -6.8, 19.54], [-10.36, -9.82, 21.6], [-2.83, -7.55, 21.69], [-8.48, -6.79, 22.77], [-8.48, -10.43, 23.26], [-2.83, -7.69, 25.09], [-10.36, -11.33, 25.58], [-8.48, -10.58, 26.66], [-8.48, -8.31, 26.75], [-8.48, -11.33, 28.81], [-8.48, -7.56, 28.9], [-2.86, -8.24, 30.05], [-10.29, -10.7, 30.29], [-7.33, -7.55, 32.06], [-7.88, -9.93, 32.85], [-9.51, -10.27, 34.45], [-8.7, -7.88, 35.17], [-8.6, -4.25, 46.94], [-4.83, -4.25, 46.93], [-6.71, -4.91, 46.23], [-2.95, -3.6, 46.23], [-9.19, -6.27, 46.26], [-0.47, -2.24, 46.26], [-4.83, -4.25, 45.08], [-8.6, -4.25, 45.08], [-2.95, -4.89, 43.89], [-6.72, -3.61, 43.89], [-1.65, -2.24, 43.9], [-8.02, -6.27, 43.9], [-8.6, -4.25, 42.69], [-4.83, -4.25, 42.69], [-6.74, -4.91, 41.52], [-2.92, -3.59, 41.51], [-9.2, -6.27, 41.48], [-0.45, -2.26, 41.5], [-4.84, -4.25, 40.43], [-8.59, -4.25, 40.2], [-3.01, -4.89, 39.14], [-6.65, -3.61, 39.11], [-1.68, -2.21, 39.14], [-8.02, -6.25, 39.11], [-1.07, -4.21, 38.07], [-4.82, -4.19, 37.75], [-6.81, -4.83, 36.72], [-2.83, -3.62, 36.69], [-9.25, -6.26, 36.83], [-0.5, -2.17, 36.8], [-4.83, -8.28, 46.94], [-8.6, -8.28, 46.93], [-2.95, -8.94, 46.23], [-6.72, -7.62, 46.23], [-5.42, -10.29, 46.26], [-4.24, -6.27, 46.26], [-8.6, -8.28, 45.08], [-4.83, -8.28, 45.08], [-6.71, -8.92, 43.89], [-2.95, -7.64, 43.89], [-5.42, -6.27, 43.9], [-4.25, -10.3, 43.9], [-4.83, -8.28, 42.69], [-8.6, -8.28, 42.69], [-2.92, -8.94, 41.5], [-6.74, -7.63, 41.51], [-5.42, -10.31, 41.49], [-4.23, -6.26, 41.5], [-8.59, -8.29, 40.18], [-4.84, -8.27, 40.41], [-6.66, -8.95, 39.11], [-3.02, -7.64, 39.12], [-5.45, -6.27, 39.1], [-4.22, -10.26, 39.08], [-4.84, -8.34, 37.77], [-8.61, -8.3, 38.12], [-2.87, -8.85, 36.69], [-6.81, -7.7, 36.76], [-5.35, -10.38, 36.69], [-4.25, -6.27, 36.89], [-8.6, -12.31, 46.94], [-4.83, -12.31, 46.93], [-2.95, -0.89, 46.23], [-10.48, -11.65, 46.23], [-5.42, -2.24, 46.26], [-8.01, -10.29, 46.26], [-4.83, -12.31, 45.08], [-8.6, -12.31, 45.08], [-6.71, -0.86, 43.89], [-6.72, -11.67, 43.89], [-9.19, -10.3, 43.9], [-4.25, -2.24, 43.9], [-8.6, -12.31, 42.69], [-4.83, -12.31, 42.69], [-2.96, -0.88, 41.51], [-10.47, -11.65, 41.5], [-5.42, -2.2, 41.5], [-8.0, -10.3, 41.49], [-4.82, -12.3, 40.33], [-8.59, -12.32, 40.23], [-6.73, -0.92, 39.11], [-6.7, -11.64, 39.11], [-9.2, -10.31, 39.09], [-4.22, -2.3, 39.1], [-8.6, -12.32, 38.08], [-4.81, -12.28, 38.0], [-2.97, -0.84, 36.8], [-10.45, -11.7, 36.74], [-5.39, -2.11, 36.73], [-8.02, -10.34, 36.76]], "largest_force_eV_per_A": 0.078}, "notes_on_the_results": {"warnings": ["The joined cell has rearranged, moving an atom of S in CuSbS₂ by 2.8 Å, and another search could end elsewhere.", "The crystals have begun to react or mix, and the values include that. These atoms have lost at least half of their shortest bonds to their own crystal, and are bonded to the other: 2 S of CuSbS₂ (from Sb to Mo)."]}, "run_times": ["structure search with the learned potential PET-MAD and D3 (218 atoms): 611 s on 16 vCPUs (AMD EPYC).", "r²SCAN+rVV10 potentials and edges of a bulk crystal in our DFT code (16 atoms): 7 s on 16 vCPUs (AMD EPYC).", "HSE06 band edges of a bulk crystal in our DFT code (16 atoms): 11 s on 16 vCPUs (AMD EPYC).", "r²SCAN+rVV10 relaxation of a slab in our DFT code, 7 runs (90 to 218 atoms): 74 to 1,577 s each on 16 vCPUs (AMD EPYC, Intel Xeon).", "r²SCAN+rVV10 single point of a slab in our DFT code, 3 runs (218 atoms): 413 to 620 s each on 60 vCPUs (AMD EPYC, Intel Xeon).", "r²SCAN+rVV10 single point of a slab in our DFT code, 4 runs (90 to 128 atoms): 137 to 342 s each on 16 vCPUs (AMD EPYC)."]}